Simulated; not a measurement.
{"formula": "BiO(NO3)", "space_group": "Pcca", "property": "Bader charges", "method": {"name": "r²SCAN+rVV10, with Bader's analysis of the density", "program": "our DFT code", "known_error": "In our tests on over 100 crystals, our DFT code's and VASP's mean charges of an element differed by 0.01 e in the median, and by about 0.3 e at most, in perchlorates, where our DFT code's match a calculation with all the electrons."}, "notes": ["Sites are numbered by element in the order of the structure's list, and are given only where an element's atoms differ by 0.05 e or more.", "A Bader charge is not an oxidation state: in a salt it's usually smaller, and in an alloy it also counts how the atoms share the space.", "Our own script averages the atoms' charges, and gives any maximum of the density on a bond between two like atoms of a non-metal or metalloid to those atoms.", "The values leave out spin–orbit coupling.", "The remaining notes are on the crystal's structure and ground state.", "Without spin–orbit coupling, a wide gap in r²SCAN+rVV10 of an oxide of Bi is typically within about 10% of the measured edge of absorption.", "With spin–orbit coupling a gap in r²SCAN+rVV10 is usually too narrow, so it needn't be nearer the real one than the gap without."], "structure": {"cell": {"a": 5.63, "b": 9.223, "c": 5.646}, "sites": [["Bi", "4c", 0, 0.1321, 0.25], ["N", "4c", 0, 0.6366, 0.25], ["O", "4c", 0, 0.5067, 0.25], ["O", "4d", 0.25, 0, 0.0141], ["O", "8f", 0.1351, 0.2896, 0.8878]], "relaxed_in": "r²SCAN+rVV10", "starting_structure": "a guess, made by putting other elements into another crystal's structure, and relaxing or resizing it with learned potentials"}, "values": {"mean_charges_e": {"Bi": 2.06, "N": 0.92, "O": -0.75}, "charges_of_unlike_sites_e": {"O1": -0.41, "O2": -1.25, "O3": -0.66}, "mean_basin_volumes_Å3": {"Bi": 17.0, "N": 5.3, "O": 12.7}}, "ground_state": {"method": "r²SCAN+rVV10", "program": "our DFT code", "energy_above_hull_meV_per_atom": 0, "magnetic_order": "none"}, "run_times": {"this_property": ["Our DFT code, r²SCAN+rVV10 single point with Bader charges (24 atoms, 150 k-points): 13 s on 16 vCPUs (AMD EPYC)."]}}